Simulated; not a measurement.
{"property": "segregation of a dopant, solute or vacancy to a planar fault", "host": "GaAs", "host_structure": "zinc-blende", "fault": "coherent twin boundary on (1 1 1)", "guest": "As on a site of Ga, neutral", "series": ["Guests on sites of Ga at the coherent twin boundary on (1 1 1) in zinc-blende GaAs"], "definition": "A segregation energy is that of the cell with the guest at a site, less that with it at the reference, 7.8 Å from the fault's middle. A negative one means that the fault binds the guest. The twin is a rotated one, which keeps the crystal's polarity. The record is for this charge alone, which needn't be the stable one.", "method": "r²SCAN in VASP 6.6.1, with plane waves and PAW, in a fixed periodic cell of 240 sites, in which the faults lie 16 Å apart and the guest 13.9 Å from its images. The learned potential PET-MAD, which knows no charge, relaxed 20 starts, with the guest or its neighbours pushed off each site. r²SCAN relaxed every atom, from each ideal site, and from six pushes of the guest or a neighbour, shaken and without symmetry. It took the PAW files Ga and As, and our own optimiser moved the atoms. Any Bader charges are critic2's, on VASP's grid, and any moments are within the PAW spheres. The plane waves had a cutoff of 350 eV, with Gaussian smearing of 0.01 eV, and energies are taken to zero width. The k-mesh was 2×2×1, shifted off Γ. Each final structure was run with and without spin, unless it had closed shells and a gap of over 0.4 eV, and the lower state kept. HSE06 and PBEsol repeated the main sites as single points on r²SCAN's structures, at 350 and 350 eV. The structures were scaled by 1.002 for PBEsol, which brings the pure host to that functional's own volume. HSE06 began from r²SCAN's spin, at the one k-point (¼, ¼, ¼) and with a coarser grid for the orbitals, and its energies add r²SCAN's change from those to its own mesh and grid. There is no spin–orbit coupling, and no vibration or temperature. Neighbours are listed out to 3.00 Å, or to 1.22 times the nearest one's distance if that is more. The clean fault's and the perfect crystal's values are from smaller cells, with their own meshes and cutoffs.", "known_errors": "No segregation energy has been checked against a measurement. Wider or longer cells moved ten guests' energies by 0.003 eV (3%) on average, and at most by 0.019. A search with about three times the starts, and harder shakes, changed one of 32 cases drawn at random by over 0.01 eV: an interstitial H, by 0.08. None of those guests had a lone pair. Any checks and tests that are quoted were made in another program, our DFT code, on like cells. On 33 cases in semiconductors, the two programs' segregation energies differed on average by 0.005 eV (2%) in r²SCAN and 0.004 (2%) in HSE06, and at most by 0.04 of 1.5 eV.", "segregation_energy_on_the_site_nearest_the_fault's_middle_eV": {"r2SCAN": -0.059, "HSE06": -0.054, "PBEsol": -0.057}, "agreement": "The methods agree on the sign. They span 0.005, or 9% of their mean size.", "lowest_site_near_the_fault": {"height_ang": 2.05, "segregation_energy_eV": {"r2SCAN": -0.123, "HSE06": -0.115, "PBEsol": -0.121}}, "sites": [{"height_ang": -1.23, "segregation_energy_eV": {"r2SCAN": -0.059, "HSE06": -0.054, "PBEsol": -0.057}, "r2SCAN": {"without_the_guest": {"stacking": "hexagonal", "neighbours_ang": "3 As at 2.458, 1 As at 2.469"}, "neighbours_ang": "3 As at 2.596, 1 As at 2.637", "move_off_the_site_ang": 0.01, "bader_charge_e": 0.2, "gap_on_a_mesh_that_misses_the_band_edges_eV": 0.95}}, {"height_ang": 2.05, "segregation_energy_eV": {"r2SCAN": -0.123, "HSE06": -0.115, "PBEsol": -0.121}, "r2SCAN": {"without_the_guest": {"stacking": "cubic", "neighbours_ang": "4 As at 2.455"}, "neighbours_ang": "1 As at 2.590, 3 As at 2.608", "move_off_the_site_ang": 0.02, "bader_charge_e": 0.2, "gap_on_a_mesh_that_misses_the_band_edges_eV": 1.03}}, {"height_ang": -4.51, "segregation_energy_eV": {"r2SCAN": 0.007}, "r2SCAN": {"without_the_guest": {"stacking": "cubic", "neighbours_ang": "4 As at 2.456"}, "neighbours_ang": "3 As at 2.600, 1 As at 2.602", "move_off_the_site_ang": 0.0, "bader_charge_e": 0.2, "gap_on_a_mesh_that_misses_the_band_edges_eV": 0.97}}, {"height_ang": 5.33, "segregation_energy_eV": {"r2SCAN": 0.002}, "r2SCAN": {"without_the_guest": {"stacking": "cubic", "neighbours_ang": "4 As at 2.456"}, "neighbours_ang": "3 As at 2.598, 1 As at 2.610", "move_off_the_site_ang": 0.01, "bader_charge_e": 0.2, "gap_on_a_mesh_that_misses_the_band_edges_eV": 0.96}}, {"height_ang": -7.79, "role": "the reference", "stands_at_eV": 0.0, "r2SCAN": {"without_the_guest": {"stacking": "cubic", "neighbours_ang": "4 As at 2.456"}, "neighbours_ang": "3 As at 2.599, 1 As at 2.609", "move_off_the_site_ang": 0.01, "bader_charge_e": 0.2, "gap_on_a_mesh_that_misses_the_band_edges_eV": 0.96}}], "change_in_the_fault's_energy_for_each_percent_of_those_sites_mJ_per_m2": {"about": "It's an estimate for dilute guests spread at random, with no segregation. One part sums the energies on the 3 atomic planes of Ga nearest the fault, and is uncertain by about 0.2, from the reference alone. The other is from the fault's own stress, as each per cent changes the lattice by +0.082%, taken as alike along all axes.", "r2SCAN": -1.7, "its_parts": {"from_the_sites": -2.0, "from_the_lattice": 0.3}}, "relaxation_volume_at_the_reference_from_the_cell's_pressure_r2SCAN_ang3": 11.2, "clean_fault_r2SCAN": {"energy_mJ_per_m2": 24.1, "expansion_along_the_normal_ang": 0.014, "volume_for_each_site_ang3": 22.83}, "perfect_crystal_r2SCAN": {"space_group": "F-43m (216)", "unstrained_cell_to_which_the_indices_refer": {"a_ang": 5.672, "b_ang": 5.672, "c_ang": 5.672, "alpha": 90.0, "beta": 90.0, "gamma": 90.0}, "bulk_modulus_at_fixed_shape_and_sites_GPa": 74, "unstrained_gap_on_its_own_denser_mesh_eV": 0.98}, "structures_r2SCAN": {"about": "The atoms are those nearest the guest, in Å from it, with z along the fault's normal.", "cell_ang": [[12.032, -6.947, 0.0], [0.0, 13.893, 0.0], [0.0, 0.0, 32.775]], "at_a_height_of_-1.23_ang": ["As 0.000 0.000 0.000", "As -2.115 1.221 -0.878", "As 2.115 1.222 -0.879", "As -0.002 -2.443 -0.879", "As -0.002 0.000 2.637", "Ga 4.043 0.000 -0.003", "Ga 2.021 -3.501 -0.003", "Ga 2.021 3.503 -0.003", "Ga -2.024 -3.501 -0.002", "Ga -4.044 -0.001 -0.002", "Ga -2.022 3.502 -0.002", "Ga 2.026 1.170 3.314", "Ga -0.001 -2.334 -3.321", "Ga -0.002 -2.342 3.315", "Ga -2.021 1.167 -3.321", "Ga 2.021 1.168 -3.322", "Ga -2.030 1.170 3.315"], "at_the_reference": ["As 0.000 0.000 0.000", "As -2.118 1.222 -0.877", "As 2.118 1.224 -0.879", "As -0.001 -2.446 -0.878", "As -0.001 0.000 2.609", "Ga 4.041 -0.003 -0.004", "Ga 2.018 3.503 -0.003", "Ga 2.023 -3.499 -0.003", "Ga -2.025 -3.500 -0.003", "Ga -4.043 -0.003 -0.003", "Ga -2.019 3.502 -0.003", "Ga 2.026 -1.170 3.302", "Ga -2.027 -1.170 3.303", "Ga -0.001 2.341 3.302", "Ga 2.020 1.168 -3.319", "Ga -0.001 -2.334 -3.319", "Ga -2.021 1.167 -3.319"]}, "run_times": ["r²SCAN relaxation of the perfect crystal, in VASP (2 atoms): 119 s on 16 vCPUs (AMD EPYC).", "r²SCAN relaxation of a fault, with single points of it and of the perfect crystal, in VASP (20 atoms): 1,407 s on 32 vCPUs (AMD EPYC).", "a search of a guest's sites and forms on the learned potential PET-MAD (240 atoms): 65 s on 16 vCPUs (AMD EPYC).", "r²SCAN runs of the wide cell without a guest, in VASP, 2 runs (240 atoms): 827 to 3,618 s each on 32 vCPUs (AMD EPYC).", "r²SCAN relaxation and single point of a guest at one site, in VASP, 35 runs (240 atoms): 2,215 to 5,896 s each on 32 vCPUs (AMD EPYC, Intel Xeon).", "HSE06 single points on r²SCAN's structures, in VASP, 3 runs (240 atoms): 4,094 to 6,072 s each on 32 vCPUs (AMD EPYC).", "PBEsol search for the perfect crystal's volume, in VASP (2 atoms): 22 s on 16 vCPUs (Intel Xeon).", "PBEsol single points on r²SCAN's structures, in VASP, 3 runs (240 atoms): 363 to 451 s each on 32 vCPUs (AMD EPYC, Intel Xeon)."]}